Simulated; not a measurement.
{"formula": "Rb2NaCeAt6", "space_group": "Fm-3m", "property": "relaxed structure and formation energy", "method": {"name": "r²SCAN+rVV10", "program": "dft", "known_error": "On compounds with a large volume per atom in our tests, it missed measured formation enthalpies by 0.06 eV per atom and volumes by 1.7% on average."}, "notes": ["A learned potential took the relaxation's first steps, and DFT finished it. No distortion of lower symmetry was looked for, except any that an order of spins or orbitals brings, so the crystal may be unstable against one.", "The hull is built from a list of measured and predicted phases of these elements, in the same method. Most of those were relaxed by a learned potential and then loosely by DFT, which in a few left the potential's cell as it was.", "Our list of phases has no other structure of this formula, so none was compared.", "Nearly all the compounds of At from which the hull is built are copies of like elements' compounds, so a missing competing phase is likelier than usual.", "r²SCAN leaves the 4f electron of trivalent Ce at the Fermi level, which can make an insulator a metal. A partly filled 4f shell has several states in r²SCAN, and a calculation can end in one that is up to 0.1 eV per atom above the lowest. Spin–orbit coupling, left out unless a result names it, is strong in At. In our r²SCAN tests it raised four astatides' formation energies by 0.2 eV per At atom, lowered KAtF₄'s by as much, and narrowed the astatides' gaps by up to 0.9 eV.", "Astatine has no stable isotope, so this crystal is radioactive.", "r²SCAN+rVV10 can choose the wrong magnetic order, or give one to a crystal that really has none.", "The moment on Ce is the spin alone, without the orbital moment, which opposes the spin and is usually larger."], "caution": "Some of these results are doubtful; see the notes after them.", "values": {"formation_energy_eV_per_atom": -1.35, "energy_above_hull_meV_per_atom": 87, "band_gap_eV": 1.11, "gap_is_direct": true, "least_direct_gap_eV": 1.11, "density_g_per_cm3": 5.31, "volume_Å3_per_atom": 49.88, "magnetic_order": "ferromagnetic", "kind_of_order_is_decided_in_this_method": false, "net_moment_μB_per_formula_unit": 1.0, "dimensions_of_bonding": 3, "is_polar": false, "nearest_neighbours_Å": {"Na–At": 3.12, "Ce–At": 3.18, "Rb–At": 4.45}, "neighbours": {"Rb": "12 At at 4.45 Å [RbAt₁₂ cuboctahedron]", "Na": "6 At at 3.12 Å [NaAt₆ octahedron]", "Ce": "6 At at 3.18 Å [CeAt₆ octahedron]", "At": "1 Na at 3.12 Å, 1 Ce at 3.18 Å and 4 Rb at 4.45 Å"}, "lowest_mixture_of_other_formulas": [{"formula": "Rb2CeAt5", "space_group": "Pnma", "share_of_atoms": 0.8, "formation_energy_eV_per_atom": -1.481, "structure_is_by_analogy": true}, {"formula": "NaAt", "space_group": "Fm-3m", "share_of_atoms": 0.2, "formation_energy_eV_per_atom": -1.26, "structure_is_by_analogy": true}], "energy_above_that_mixture_meV_per_atom": 87}, "structure": {"cell": {"a": 12.589}, "sites": [["Rb", "8c", 0.25, 0.25, 0.25], ["Na", "4a", 0, 0, 0], ["Ce", "4b", 0.5, 0.5, 0.5], ["At", "24e", 0.2477, 0, 0]], "relaxed_in": "r²SCAN+rVV10", "before_relaxation": {"source": "a guess, made by putting other elements into another crystal's structure, with its cell estimated from like compounds, by learned potentials and a fit to DFT's volumes", "space_group": "Fm-3m", "cell": {"a": 12.679}, "sites": [["Rb", "8c", 0.25, 0.25, 0.25], ["Na", "4a", 0, 0, 0], ["Ce", "4b", 0.5, 0.5, 0.5], ["At", "24e", 0.2492, 0, 0]]}}, "notes_on_the_results": {"notes": ["Another state ties with parallel spins, which are shown by convention.", "The formation energy is relative to bcc Rb, bcc Na, fcc Ce and solid At₂ (a calculated form, as the solid has never been made).", "The relaxed crystal is itself among the listed phases, one built by analogy with a form of Rb₂NaCeI₆.", "The magnetic order is undecided, since the lowest states are too close to rank with confidence. The spins lie 8.9 Å or more apart and hardly couple, so they would be paramagnetic at all but the lowest temperatures.", "The band gap is direct, at L. Both edges of the gap belong to the majority spin. The valence bands are as high at W, to within 0.01 eV.", "Its bands and formation energy have no values with spin–orbit coupling, since the further runs for that didn't find the crystal's magnetic state again. In r²SCAN+rVV10 their gaps are none with it and 1.11 eV without it, on their own k-mesh.", "Beside the open 4f shell of trivalent Ce, the gap in r²SCAN+rVV10 usually opens at the 4f levels, and one of this size was typically a third of HSE06's in our tests."]}, "run_times": {"relaxation_and_ground_state": ["The learned potential PET-MAD, first guess at the structure, which DFT may not use (10 atoms): 12 s on 4 vCPUs (AMD EPYC).", "r²SCAN+rVV10 single point, 5 runs: from 11 s (10 atoms, 16 k-points, light settings) to 38 s (20 atoms, 8 k-points, spin-polarised, light settings) on 4 vCPUs (AMD EPYC), summing to 2.0 min.", "r²SCAN+rVV10 single point (20 atoms, 16 k-points, spin-polarised, light settings): 25 s on 16 vCPUs (Intel Xeon).", "r²SCAN+rVV10 relaxation (10 atoms, 16 k-points, spin-polarised, 16 steps): 4.1 min on 4 vCPUs (AMD EPYC).", "r²SCAN+rVV10 relaxation, 3 runs (spin-polarised, 2 steps): from 56 s (10 atoms, 108 k-points) to 1.7 min (20 atoms, 54 k-points) on 16 vCPUs, summing to 3.9 min.", "r²SCAN+rVV10 single point with band energies, 4 runs (10 atoms, spin-polarised): from 45 s (108 k-points, bands at 30 k-points) to 81 s (108 k-points, bands at 24 k-points) on 16 vCPUs, summing to 3.8 min.", "r²SCAN+rVV10+SOC single point with band energies, 2 runs (10 atoms, 16 k-points): 2.5 min (bands at 14 k-points) and 7.4 min (with a search for the band edges over many further k-points) on 16 vCPUs.", "Together these used 5.2 vCPU-hours."]}}